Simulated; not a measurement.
{"formula": "K2Pt3US6", "space_group": "Fmmm", "property": "Bader charges", "method": {"name": "r²SCAN, with Bader's analysis of the density", "program": "our DFT code", "known_error": "In our tests on over 100 crystals, our DFT code's and VASP's mean charges of an element differed by 0.01 e in the median, and by about 0.3 e at most, in perchlorates, where our DFT code's match a calculation with all the electrons."}, "notes": ["A Bader charge is not an oxidation state: in a salt it's usually smaller, and in an alloy it also counts how the atoms share the space.", "Our own script averages the atoms' charges, and gives any maximum of the density on a bond between two like atoms of a non-metal or metalloid to those atoms.", "The values leave out spin–orbit coupling.", "The remaining notes are on the crystal's structure and ground state.", "A partly filled 5f shell has several states in r²SCAN, and a calculation can end in one that is up to 0.1 eV per atom above the lowest, with another gap and another ranking of the magnetic orders.", "The ground state's moments on uranium are the spins alone, without the orbital moments that spin–orbit coupling brings. The real moments on uranium, and their order, may be quite different, or they may vanish.", "r²SCAN puts the filled 5f levels of uranium too high and the empty ones too low, so the real gap may be much wider than r²SCAN's.", "r²SCAN can choose the wrong magnetic order, or give one to a crystal that really has none."], "caution": "The crystal's structure or ground state is in some doubt; see the notes after the results.", "values": {"mean_charges_e": {"K": 0.87, "Pt": 0.15, "U": 2.08, "S": -0.71}, "mean_basin_volumes_Å3": {"K": 22.3, "Pt": 21.5, "U": 18.7, "S": 27.4}}, "structure": {"cell": {"a": 9.792, "b": 14.142, "c": 16.892}, "sites": [["K", "8f", 0.25, 0.25, 0.25], ["K", "8h", 0, 0.1823, 0], ["Pt", "8g", 0.3266, 0, 0], ["Pt", "16n", 0.163, 0, 0.1608], ["U", "8i", 0, 0, 0.3329], ["S", "16m", 0, 0.1138, 0.1997], ["S", "32p", 0.1945, 0.1139, 0.3994]], "relaxed_in": "r²SCAN", "starting_structure": "a guess, made by putting other elements into another crystal's structure, and relaxing or resizing it with learned potentials"}, "ground_state": {"method": "r²SCAN", "program": "our DFT code", "energy_above_hull_meV_per_atom": 6, "magnetic_order": "ferromagnetic", "kind_of_order_is_decided_in_this_method": false}, "notes_on_the_results": {"notes": ["The remaining notes are on the crystal's structure and ground state.", "The magnetic order is undecided, since the lowest states are too close to rank with confidence.", "The gap depends on the order: in r²SCAN and on the same k-points, another state, with opposed spins and no net moment, has a gap that is 0.20 eV wider."]}, "run_times": {"this_property": ["Our DFT code, r²SCAN single point with Bader charges (24 atoms, 72 k-points, spin-polarised): 1.8 min on 16 vCPUs (Intel Xeon)."]}}